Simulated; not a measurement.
{"property": "energy of slip along a plane", "host": "ZnS", "host_structure": "wurtzite", "slip": "slip by 1/3[-1 2 -1 0] on (1 0 -1 0)", "series": ["The slip by 1/3[-1 2 -1 0] on (1 0 -1 0) in wurtzite crystals", "Slip in wurtzite ZnS"], "definition": "It's the generalised stacking-fault energy: the excess over the perfect crystal, for each unit of area, as the crystal above a plane slips on that below. Its highest value is the unstable fault energy, and isn't a dislocation's Peierls barrier. On the straight path the atoms and the cell relax only along the normal. Its second half mirrors its first. On the free path they also relax sideways, at right angles to the vector. No atom relaxes along the vector, and the plane keeps its smallest cell, so a lower route may exist. Where the plane has unlike gaps between its layers of atoms, the curve is for one of them, which the structure shows.", "method": "r²SCAN, with plane waves and PAW, in a leaning periodic cell of 28 atoms with no vacuum, and one slip plane in its 23 Å. The learned potential PET-MAD mapped 143 shifts, up to 1.3 Å to either side of the straight path. Its lowest route gave the free path's starts. The plane waves faded out smoothly about a cutoff of 360 eV, with Gaussian smearing of 0.05 eV, and energies are taken to zero width. It was relaxed on 7×5×1 k-points, and its energy is on 12×8×1. The DFT code's search for lower electronic states ran on each final structure, and included magnetic ones. HSE06, PBEsol and LDA repeated the highest points as single points on r²SCAN's structures, at 300, 300 and 300 eV. The structures were scaled by 0.994 for PBEsol and 0.983 for LDA, which brings the pure host to that functional's own volume. HSE06 took the coarser mesh, and its energies add r²SCAN's change from that to the finer one. There is no spin–orbit coupling, and no vibration or temperature. Neighbours are listed out to 2.85 Å, or to 1.22 times the nearest one's distance if that is more.", "known_errors": "The energy of slip hasn't been checked against measurements. Cells half as long again moved six curves' tops by 0.3% on average. A search on a wider grid, with about four times the points, found no lower unbroken path for any of 20 curves drawn at random.", "geometry_r2SCAN": {"vector_in_the_printed_cells_ang": [-3.807, 0.0, 0.0], "its_length_ang": 3.807, "gap_between_the_atomic_planes_ang": 2.198}, "straight_path": {"highest_energy_mJ_per_m2": {"r2SCAN": 929, "HSE06": 890, "PBEsol": 911, "LDA": 980}, "agreement": "The methods agree on the sign. They span 90, or 10% of their mean size.", "its_share_of_the_vector": 0.5, "steepest_slope_r2SCAN_GPa": 8.39, "curve_r2SCAN": {"share_of_the_vector": [0.071, 0.143, 0.214, 0.286, 0.357, 0.429, 0.5], "energy_mJ_per_m2": [32.6, 131, 293, 505, 725, 879, 929], "restoring_stress_GPa": [2.4, 4.81, 7.04, 8.35, 7.33, 3.73, 0.0], "expansion_along_the_normal_ang": [0.0, 0.01, 0.02, 0.04, 0.1, 0.19, 0.24], "gap_on_the_mesh_eV": [3.11, 3.06, 2.95, 2.81, 2.69, 2.63, 2.61], "shortest_distance_across_the_plane_ang": ["S–Zn 2.34", "Zn–S 2.37", "Zn–S 2.42", "Zn–S 2.52", "Zn–S 2.69", "S–Zn 2.94", "Zn–S 3.15"]}, "at_the_highest_point_r2SCAN": {"on_the_coarser_mesh_mJ_per_m2": 930, "nearest_inequivalent_atoms": [{"element": "Zn", "height_ang": -1.43, "neighbours_ang": "2 S at 2.309, 1 S at 2.349", "bader_charge_e": 0.99}, {"element": "S", "height_ang": -1.2, "neighbours_ang": "1 Zn at 2.349, 2 Zn at 2.365", "bader_charge_e": -1.01}, {"element": "S", "height_ang": 0.96, "neighbours_ang": "1 Zn at 2.349, 2 Zn at 2.365", "bader_charge_e": -1.01}, {"element": "Zn", "height_ang": 1.2, "neighbours_ang": "2 S at 2.309, 1 S at 2.349", "bader_charge_e": 0.99}, {"element": "Zn", "height_ang": 2.13, "neighbours_ang": "1 S at 2.340, 3 S at 2.366", "bader_charge_e": 0.97}, {"element": "S", "height_ang": 2.24, "neighbours_ang": "2 Zn at 2.309, 2 Zn at 2.338", "bader_charge_e": -0.94}], "cell_ang": [[3.807, 0.0, 0.0], [0.0, 6.246, 0.0], [0.0, 0.0, 23.316]], "atoms_ang": ["Zn 0.000 6.238 0.980", "S 0.000 3.900 0.951", "Zn 1.903 3.115 2.043", "S 1.903 0.777 2.082", "Zn 1.903 6.238 4.292", "S 1.903 3.900 4.240", "Zn 0.000 3.115 5.317", "S 0.000 0.777 5.397", "Zn 0.000 6.238 7.631", "S 0.000 3.900 7.518", "Zn 1.903 3.115 8.563", "S 1.903 0.777 8.795", "Zn 0.000 6.238 11.185", "S 0.000 3.900 10.953", "Zn 1.903 3.115 12.117", "S 1.903 0.777 12.230", "Zn 1.903 6.238 14.431", "S 1.903 3.900 14.351", "Zn 0.000 3.115 15.456", "S 0.000 0.777 15.507", "Zn 0.000 6.238 17.705", "S 0.000 3.900 17.666", "Zn 1.903 3.115 18.768", "S 1.903 0.777 18.797", "Zn 1.903 6.238 20.995", "S 1.903 3.900 20.970", "Zn 0.000 3.115 22.068", "S 0.000 0.777 22.093"]}}, "free_path": {"highest_energy_mJ_per_m2": {"r2SCAN": 799, "HSE06": 758, "PBEsol": 809, "LDA": 907}, "agreement": "The methods agree on the sign. They span 149, or 18% of their mean size.", "its_share_of_the_vector": 0.5, "curve_r2SCAN": {"share_of_the_vector": [0.071, 0.143, 0.214, 0.286, 0.357, 0.429, 0.5, 0.571, 0.643, 0.714, 0.786, 0.857, 0.929], "energy_mJ_per_m2": [32.6, 131, 292, 503, 705, 783, 799, 783, 705, 503, 292, 131, 32.6], "restoring_stress_GPa": [2.4, 4.81, 7.01, 8.16, 5.65, 1.22, 0.0, -1.22, -5.65, -8.16, -7.01, -4.81, -2.4], "expansion_along_the_normal_ang": [0.0, 0.01, 0.02, 0.05, 0.16, 0.41, 0.47, 0.41, 0.16, 0.05, 0.02, 0.01, 0.0], "move_to_the_side_ang": [0.0, 0.0, 0.0, 0.0, 0.0, 0.02, 0.01, 0.02, 0.0, 0.0, 0.0, 0.0, 0.0], "gap_on_the_mesh_eV": [3.11, 3.06, 2.95, 2.82, 2.75, 2.82, 2.83, 2.82, 2.75, 2.82, 2.95, 3.06, 3.11], "shortest_distance_across_the_plane_ang": ["S–Zn 2.34", "Zn–S 2.37", "Zn–S 2.43", "Zn–S 2.54", "Zn–S 2.83", "Zn–S 3.35", "Zn–S 3.57", "Zn–S 3.35", "Zn–S 2.83", "Zn–S 2.54", "Zn–S 2.43", "Zn–S 2.37", "S–Zn 2.34"]}, "at_the_highest_point_r2SCAN": {"on_the_coarser_mesh_mJ_per_m2": 800, "nearest_inequivalent_atoms": [{"element": "Zn", "height_ang": -1.95, "neighbours_ang": "1 S at 2.230, 2 S at 2.300", "bader_charge_e": 0.96}, {"element": "S", "height_ang": -1.44, "neighbours_ang": "1 Zn at 2.230, 2 Zn at 2.324", "bader_charge_e": -0.96}, {"element": "S", "height_ang": 0.92, "neighbours_ang": "1 Zn at 2.230, 2 Zn at 2.324", "bader_charge_e": -0.96}, {"element": "Zn", "height_ang": 1.44, "neighbours_ang": "1 S at 2.230, 2 S at 2.299", "bader_charge_e": 0.96}, {"element": "Zn", "height_ang": 2.08, "neighbours_ang": "2 S at 2.324, 1 S at 2.372, 1 S at 2.383", "bader_charge_e": 0.97}, {"element": "S", "height_ang": 2.21, "neighbours_ang": "2 Zn at 2.299, 1 Zn at 2.351, 1 Zn at 2.383", "bader_charge_e": -0.95}], "cell_ang": [[3.807, 0.0, 0.0], [0.0, 6.246, 0.0], [0.0, -0.01, 23.552]], "atoms_ang": ["Zn 0.000 6.266 0.845", "S 0.000 3.927 0.823", "Zn 1.903 3.138 1.916", "S 1.903 0.802 1.948", "Zn 1.903 6.276 4.159", "S 1.903 3.931 4.111", "Zn 0.000 3.133 5.187", "S 0.000 0.797 5.268", "Zn 0.000 6.306 7.523", "S 0.000 3.925 7.400", "Zn 1.903 2.890 8.171", "S 1.903 0.719 8.681", "Zn 0.000 6.004 11.554", "S 0.000 3.834 11.041", "Zn 1.903 3.173 12.199", "S 1.903 0.793 12.324", "Zn 1.903 6.247 14.538", "S 1.903 3.910 14.454", "Zn 0.000 3.143 15.564", "S 0.000 0.799 15.612", "Zn 0.000 6.251 17.807", "S 0.000 3.915 17.774", "Zn 1.903 3.133 18.878", "S 1.903 0.795 18.900", "Zn 1.903 6.254 21.098", "S 1.903 3.916 21.079", "Zn 0.000 3.131 22.178", "S 0.000 0.794 22.197"]}}, "perfect_crystal_r2SCAN": {"space_group": "P6_3mc (186)", "unstrained_cell_to_which_the_indices_refer": {"a_ang": 3.807, "b_ang": 3.807, "c_ang": 6.246, "alpha": 90.0, "beta": 90.0, "gamma": 120.0}, "bulk_modulus_at_fixed_shape_and_sites_GPa": 78, "unstrained_gap_eV": 2.78, "atoms": [{"element": "Zn", "neighbours_ang": "4 S at 2.335", "bader_charge_e": 0.98}, {"element": "S", "neighbours_ang": "4 Zn at 2.335", "bader_charge_e": -0.98}]}, "run_times": ["r²SCAN relaxation of the perfect crystal, in the DFT code (4 atoms): 10 s on 8 vCPUs (AMD EPYC).", "a search of paths of slip on the learned potential PET-MAD (16 atoms): 27 s on 16 vCPUs (Intel Xeon).", "r²SCAN single points of the perfect crystal, in the DFT code (28 atoms): 71 s on 8 vCPUs (Intel Xeon).", "r²SCAN relaxations and single points along a slip, in the DFT code, 20 runs (28 atoms): 53 to 273 s each on 16 vCPUs (AMD EPYC, AMD EPYC 9755, Intel Xeon).", "HSE06 single points on r²SCAN's structures, in the DFT code (28 atoms): 189 s on 16 vCPUs (AMD EPYC).", "PBEsol search for the perfect crystal's volume, in the DFT code (4 atoms): 4 s on 8 vCPUs (AMD EPYC).", "PBEsol single points on r²SCAN's structures, in the DFT code (28 atoms): 65 s on 16 vCPUs (Intel Xeon).", "LDA search for the perfect crystal's volume, in the DFT code (4 atoms): 4 s on 8 vCPUs (AMD EPYC).", "LDA single points on r²SCAN's structures, in the DFT code (28 atoms): 116 s on 16 vCPUs (Intel Xeon)."]}